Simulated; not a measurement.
{"title": "Ag dissolved in TaB₂", "series": ["Ag in conducting borides, oxides and phosphides, between the sites", "Ag in conducting borides, oxides and phosphides, on a metal's site", "Ag in conducting borides, oxides and phosphides, on a non-metal's site", "Guests in TaB₂, between the sites", "Guests in TaB₂, on the B site", "Guests in TaB₂, on the Ta site"], "method": "Plane-wave PAW DFT in our DFT code, in a neutral periodic cell of the ideal crystal, of fixed size, at 0 K, with no zero-point energy or spin–orbit coupling. The learned potentials PET-MAD-S 1.6 and PET-OMat-S 1.0 proposed starting structures, and give none of the values. r²SCAN relaxed them with quicker settings: a 2×2×2 k-mesh, a smearing of 0.2 eV, coarser grids, larger cores for a host's late metals, and plane waves that fade out around 390 eV. r²SCAN's energies are single points at those structures, on a 6×6×5 mesh (interpolated from a coarser one) with that cutoff at 450 eV and a search for lower electronic and magnetic states, and are extrapolated from a smearing of 0.1 eV to none. PBEsol, RPBE and optB86b-vdW gave single points on the coarse mesh, with spin only where r²SCAN has moments and with those structures stretched to each one's own lattice, and take r²SCAN's correction for the mesh. Tantalum has 13 valence electrons.", "definitions": "A solution energy is that of putting one guest atom in the crystal, and is positive where that costs energy. The guest comes from face-centred cubic Ag. A removed host atom joins its own pure element (body-centred cubic Ta; α-rhombohedral B), so energies for different sites aren't for one equilibrium. A relaxation volume is by how much the defect would swell the crystal at a fixed shape (which the bulk modulus also assumes), from the cell's pressure. The strain energy is roughly what that swelling would take off the solution energy, and hasn't been taken off.", "known_errors": "These solution energies haven't been checked against measurements. In tests, a final mesh 1.6 times as dense moved 9 solution energies by 0.03 eV on average (0.9% of their size, and 0.06 eV at most). Cells of twice the size moved 15 solution energies by 0.05 eV on average (1.4% of their size, and 0.19 eV at most). VASP in our DFT code's place moved 9 solution energies by 0.01 eV on average (0.3% of their size, and 0.03 eV at most).", "host": {"name": "TaB₂", "structure": "AlB₂ type", "space_group": "P6/mmm (191)", "r²SCAN lattice constants, Å": [3.09, 3.09, 3.304], "r²SCAN bulk modulus, GPa": 315, "supercell": "192 sites, at least 12.36 Å from their images", "formation energy, eV per atom": {"r²SCAN": -0.68, "PBEsol": -0.71, "RPBE": -0.63, "optB86b-vdW": -0.66}, "r²SCAN mean Bader charges, e": {"Ta": 1.52, "B": -0.76}}, "sites": {"on the Ta site": {"solution energy, eV": {"against pure Ta": {"r²SCAN": 4.08, "PBEsol": 4.09, "RPBE": 3.88, "optB86b-vdW": 3.9}}, "agreement": "r²SCAN, PBEsol, RPBE and optB86b-vdW put it from 3.88 to 4.09 eV, a spread of 5% of r²SCAN's value.", "in r²SCAN": {"guest's nearest atoms' distances, Å": {"B": [2.38, 2.38, 2.38, 2.38, 2.47, 2.47, 2.47, 2.47, 2.56, 2.56, 2.56, 2.56], "Ta": [2.94, 3.02, 3.02]}, "guest's Bader charge, e": 0.37, "guest's Bader volume, Å³": 12.3, "guest's moment, μB": 0.0, "relaxation volume, Å³": 3.4, "those distances in the perfect crystal, Å": {"B": [2.43, 2.43, 2.43, 2.43, 2.43, 2.43, 2.43, 2.43, 2.43, 2.43, 2.43, 2.43], "Ta": [3.09, 3.09, 3.09, 3.09, 3.09, 3.09]}, "guest's distance from the site, Å": 0.17, "largest move of a host atom, Å": 0.06, "strain energy of the fixed cell, eV": 0.01, "atoms around the guest (x y z from it, Å)": "B -1.39 -0.90 -1.71; B -1.39 0.90 -1.71; B -1.39 -0.90 1.71; B -1.39 0.90 1.71; B 0.18 -1.79 -1.69; B 0.18 -1.79 1.69; B 0.18 1.79 -1.69; B 0.18 1.79 1.69; B 1.72 -0.89 -1.68; B 1.72 0.89 -1.68; B 1.72 -0.89 1.68; B 1.72 0.89 1.68; Ta -2.94 0.00 0.00; Ta -1.38 -2.69 0.00; Ta -1.38 2.69 0.00; Ta 1.72 -2.67 0.00; Ta 1.72 2.67 0.00; Ta 3.25 0.00 0.00; Ta 0.18 0.00 -3.36; Ta 0.18 0.00 3.36"}}, "on the B site": {"solution energy, eV": {"against pure B": {"r²SCAN": 4.79, "PBEsol": 4.67, "RPBE": 4.7, "optB86b-vdW": 4.66}}, "agreement": "r²SCAN, PBEsol, RPBE and optB86b-vdW put it from 4.66 to 4.79 eV, a spread of 3% of r²SCAN's value.", "in r²SCAN": {"guest's nearest atoms' distances, Å": {"B": [2.03, 2.03, 2.03], "Ta": [2.61, 2.61, 2.61, 2.61, 2.61, 2.61]}, "guest's Bader charge, e": -1.01, "guest's Bader volume, Å³": 14.5, "guest's moment, μB": 0.0, "relaxation volume, Å³": 15.9, "those distances in the perfect crystal, Å": {"B": [1.78, 1.78, 1.78]}, "guest's distance from the site, Å": 0.0, "largest move of a host atom, Å": 0.25, "strain energy of the fixed cell, eV": 0.14, "atoms around the guest (x y z from it, Å)": "B 1.76 1.01 0.00; B -1.76 1.01 0.00; B 0.00 -2.03 0.00; Ta 1.65 -0.96 1.78; Ta 0.00 1.91 1.79; Ta -1.65 -0.96 1.78; Ta -1.65 -0.96 -1.78; Ta 0.00 1.91 -1.79; Ta 1.65 -0.96 -1.78; B 1.57 2.70 0.00; B -1.57 2.70 0.00; B 1.56 -2.71 0.00; B -1.56 -2.71 0.00; B 3.13 0.00 0.00; B -3.13 0.00 0.00; B 0.00 -0.01 3.28; B 0.00 -0.01 -3.28"}}, "added, as an interstitial": {"solution energy, eV": {"r²SCAN": 9.54, "PBEsol": 9.44, "RPBE": 9.17, "optB86b-vdW": 9.22}, "agreement": "r²SCAN, PBEsol, RPBE and optB86b-vdW put it from 9.17 to 9.54 eV, a spread of 4% of r²SCAN's value.", "in r²SCAN": {"form": "The guest is on a site of B, 0.0 Å from its centre. Empty or shared site: B (1.8 Å from the guest). An atom of B (2.1 Å from the guest) lies off the sites, 1.56 Å from an atom of B. An atom of B (2.1 Å from the guest) lies off the sites, 1.56 Å from an atom of B.", "guest's nearest atoms' distances, Å": {"B": [2.03, 2.03, 2.11, 2.12], "Ta": [2.61, 2.61]}, "guest's moment, μB": 0.0, "relaxation volume, Å³": 26.4, "atoms around the guest (x y z from it, Å)": "B -1.76 -1.02 0.00; B 1.76 -1.02 0.00; B 0.00 1.97 0.78; B 0.00 1.97 -0.78; Ta 0.00 -1.89 1.79; Ta 0.00 -1.89 -1.79; Ta -1.65 0.92 -1.88; Ta -1.65 0.93 1.88; Ta 1.65 0.93 1.88; Ta 1.65 0.92 -1.88; B -1.42 2.65 0.00; B 1.42 2.65 0.00; B 3.11 0.00 0.00; B -3.11 0.00 0.00; B -1.57 -2.70 0.00; B 1.57 -2.70 0.00; B 0.00 0.00 3.33; B 0.00 0.00 -3.34", "strain energy of the fixed cell, eV": 0.39}}}, "notes_on_the_results": {"doubts": ["In r²SCAN this ideal crystal would gain by forming vacancies at any chemical potentials, so a real one probably differs from it, and nothing is given for an equilibrium."]}, "run_times": ["r²SCAN relaxation of the perfect supercell, in our DFT code (192 atoms): 106 s on 16 vCPUs (AMD EPYC).", "r²SCAN single points at the full cutoff, on the fine mesh with a search for lower electronic states, and on the coarse mesh, in our DFT code (192 atoms): 583 s on 16 vCPUs (AMD EPYC).", "single points in PBEsol, RPBE, optB86b-vdW, in our DFT code (192 atoms): 155 s on 8 vCPUs (AMD EPYC).", "relaxations of a reference crystal or molecule in each functional, in our DFT code, 8 runs (1 to 36 atoms): 5 to 37 s each on 8 vCPUs (AMD EPYC, Intel Xeon).", "a search for single sites' forms with the learned potential PET-OMat-S 1.0, which only proposes structures, 2 runs (192 atoms): 102 to 115 s each on 4 vCPUs (AMD EPYC).", "r²SCAN relaxations of one site, in our DFT code, 2 runs (192 atoms): 134 to 214 s each on 8 vCPUs (AMD EPYC).", "r²SCAN single points at the full cutoff, on the fine mesh with a search for lower electronic states, and on the coarse mesh, in our DFT code, 8 runs (192 to 193 atoms): 33 to 48 s each on one H100.", "single points in PBEsol, RPBE, optB86b-vdW, in our DFT code, 3 runs (192 to 193 atoms): 12 to 40 s each on one H100.", "a search for forms and paths with the learned potential PET-OMat-S 1.0, which only proposes structures (193 atoms): 2,445 s on 8 vCPUs (AMD EPYC).", "a stretch of the search for the lowest path, which is many r²SCAN relaxations and elastic bands, in our DFT code, 2 runs (193 atoms): 948 to 1,368 s each on one H100.", "a search for forms and paths with the learned potential PET-MAD-S 1.6, which only proposes structures (193 atoms): 8,256 s on 8 vCPUs (AMD EPYC).", "single points in HSE06, in our DFT code (193 atoms): 63 s on one H100."]}